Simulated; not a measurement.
{"formula": "Y5TaRu6", "space_group": "Immm", "property": "plasma frequency and Fermi velocity", "method": {"name": "r²SCAN", "program": "The DFT code and BoltzTraP2 26.3.1", "known_error": "In our tests on 28 metals, its plasma frequencies missed the measured ones by 13% in the median and were mostly too high, most of all in the magnets Fe and FeSn, at 1.7 and 2.6 times the measured."}, "notes": ["BoltzTraP2 interpolated the bands from 2800 irreducible k-points. The sums over the Fermi surface are at 300 K, without spin–orbit coupling. The plasma frequency is Drude's, unscreened. All electrons are taken to have one mean free path λ, which isn't calculated. Correlations that make electrons heavier are left out."], "structure": {"cell": {"a": 4.73, "b": 6.733, "c": 14.163}, "sites": [["Y", "2a", 0, 0, 0], ["Y", "4i", 0, 0, 0.3327], ["Y", "4j", 0.5, 0, 0.1653], ["Ta", "2d", 0.5, 0, 0.5], ["Ru", "4h", 0, 0.2277, 0.5], ["Ru", "8l", 0, 0.263, 0.1564]], "relaxed_in": "r²SCAN", "starting_structure": "a guess, made by putting other elements into another crystal's structure, and relaxing or resizing it with learned potentials"}, "values": {"plasma_frequency_eV": 5.28, "rms_fermi_velocity_1e5_m_per_s": 6.35, "resistivity_times_mean_free_path_1e-16_ohm_m2": 11.7, "lowest_plasma_frequency_eV": 4.88, "highest_plasma_frequency_eV": 5.81, "resistivity_times_mean_free_path_along_best_axis_1e-16_ohm_m2": 9.82, "resistivity_times_mean_free_path_along_worst_axis_1e-16_ohm_m2": 13.5}, "ground_state": {"method": "r²SCAN", "program": "dft", "energy_above_hull_meV_per_atom": 17, "magnetic_order": "none"}, "notes_on_the_results": {"notes": ["The plasma frequency is 5.81 eV along b, 5.11 along c and 4.88 along a, with a root mean square of 5.28. On their own k-mesh, these sums have 0.50 states per eV and atom at the Fermi level.", "The resistivity times λ is 9.82 × 10⁻¹⁶ Ω m² along b, 12.5 along c and 13.5 along a, with a harmonic mean of 11.7."]}, "run_times": {"this_property": ["r²SCAN single point with band energies, 12 runs (12 atoms, 192 k-points): from 11 s (bands at 65 k-points) to 39 s (bands at 933 k-points) on 16 vCPUs (AMD EPYC), summing to 5.0 min.", "BoltzTraP2, band interpolation and Boltzmann transport, 5 runs (12 atoms): from 5 s (8 bands, 65 irreducible k-points) to 52 s (9 bands, 2,800 irreducible k-points) on 4 vCPUs (AMD EPYC), summing to 85 s.", "Together these used 85 vCPU-minutes."]}}